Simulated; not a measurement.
{"formula": "ZrNi6Sn", "space_group": "P4/mmm", "property": "orbital make-up of the electronic states", "method": {"name": "r²SCAN, with Löwdin's projections of the states", "program": "our DFT code", "known_error": "In our tests on 61 crystals, our DFT code and VASP agreed within 0.05 eV on a centre and 1 point on a share nine times in ten, but another choice of orbitals often changes a share by 10 to 60% of itself, and typically moves a centre by 0.1 eV, or by 0.3 for an early metal's d and 0.7 for a metal's p."}, "notes": ["Our DFT code projects the states on free atoms' orbitals, made orthogonal by Löwdin's method, and our own script averages over energy, so counts and shares are approximate.", "A shell's centre is the mean energy of the middle 80% of its filled states, over all its element's atoms, and its marks are the means around their 10% and 90% points. Its count includes its share of the bonds, so a formally empty shell has one too.", "Energies are from the Fermi level, and states are counted down to −12 eV, or −17 for Zr 4d, Sn 5s and Sn 5p. A shell may have gaps between its marks, so its centre is a mean and needn't be a level. Weight in a distant band can pull a mark far out, and the centre too.", "Densities of states are of both spins, and are converged to about 5%, except beside narrow peaks and in dips. Those at the Fermi level are averaged over about 0.1 eV, so beside a steep edge they take in its tail.", "The rest of the states lies in shells that aren't named, such as most elements' outer s, or in no orbital, as between the atoms. Most metals' empty p shells aren't projected on, so their neighbours' counts and shares take in part of that weight.", "These states are calculated without spin–orbit coupling, which would split Sn 5p."], "structure": {"cell": {"a": 3.714, "c": 7.35}, "sites": [["Zr", "1a", 0, 0, 0], ["Ni", "1c", 0.5, 0.5, 0], ["Ni", "1d", 0.5, 0.5, 0.5], ["Ni", "4i", 0, 0.5, 0.2514], ["Sn", "1b", 0, 0, 0.5]], "relaxed_in": "r²SCAN", "starting_structure": "a guess, made by putting other elements into a known structure and scaling its cell"}, "values": {"filled_shells": {"Zr 4d": {"electrons_per_atom": 3.3, "centre_eV": -3.1, "lower_mark_eV": -4.8, "upper_mark_eV": -1.3}, "Ni 3d": {"electrons_per_atom": 8.9, "centre_eV": -1.92, "lower_mark_eV": -3.5, "upper_mark_eV": -0.7}, "Sn 5s": {"electrons_per_atom": 1.5, "centre_eV": -8.7, "lower_mark_eV": -10.7, "upper_mark_eV": -3.1}, "Sn 5p": {"electrons_per_atom": 3.0, "centre_eV": -4.65, "lower_mark_eV": -7.0, "upper_mark_eV": -1.8}}, "states_at_the_fermi_level_per_eV_per_atom": 0.24, "mean_states_per_eV_per_atom_in_ranges_from_the_fermi_level": {"−1.5 to 0 eV": 1.81, "−0.3 to 0 eV": 0.57, "0 to 0.3 eV": 0.22, "0 to 1.5 eV": 0.5}, "shares_at_the_fermi_level_percent": {"Ni 3d": 66, "Sn 5p": 12, "Zr 4d": 6, "Sn 5s": 1, "the rest": 15}, "states_at_the_fermi_level_per_eV_per_atom_of_its_element": {"Zr 4d": 0.13, "Ni 3d": 0.21, "Sn 5s": 0.019, "Sn 5p": 0.24}}, "ground_state": {"method": "r²SCAN", "program": "our DFT code", "energy_above_hull_meV_per_atom": 18, "magnetic_order": "none"}, "notes_on_the_results": {"notes": ["Within 1.5 eV of the Fermi level the density of states, per eV and atom and averaged over about 0.1 eV, is highest (3.32) at the lower end of that range. Within 1.5 eV of the Fermi level it is lowest (0.22) at +0.15 eV."]}, "run_times": {"this_property": ["Our DFT code, r²SCAN single point with density of states (8 atoms, 500 k-points, 2,916-point k-mesh for the density of states): 9 s on 16 vCPUs (AMD EPYC)."]}}